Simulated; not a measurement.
{"property": "nucleation of a metal on a surface: a small cluster, flat against heaped", "metal": "Pt", "atoms": 5, "substrate": "Pt(111)", "series": ["Pt clusters on Pt(111), by the number of atoms", "Clusters of 5 atoms on Pt(111), by the metal", "Clusters of 5 Pt atoms, by the substrate"], "slab": "The slab was cut from the bulk crystal, and its lowest 32 atoms are held. Its cell has 64 atoms.", "method": "Plane-wave PAW DFT, with a dipole correction, a 3×3 k-mesh and 0.15 eV of Gaussian smearing, from which the energies are extrapolated to none. r²SCAN+rVV10 (cutoff 570 eV) chose the structures. RPBE (420 eV) and PBEsol (420 eV) relaxed those again wherever they give a value, with no wider search. Each of these has its own lattice constant. In the DFT code each final energy had a search for lower electronic states with collinear spins, which doesn't try every magnetic order. There is no spin–orbit, zero-point or thermal term, and no vibrations were calculated. The free atom is in each method's lowest state, which needn't be the real atom's.", "search": "The learned potentials PET-MAD-S v1.6.0 and PET-OMat-S v1.0.0 (with D3) relaxed 200 random, grown and altered starts, and any that split or came within 4.3 Å of its periodic image was dropped. r²SCAN+rVV10 at 450 eV on a 2×2 k-mesh shifted off Γ began to relax 18 of their low structures, and went on with 7, of which 3 had the full settings. A potential also chose some of the relaxations' steps, but every structure here ends on DFT's own forces (at most 0.06 eV/Å, or 0.08 in the other relaxed methods).", "definitions": "A cluster is heaped if an atom sits on top of others, or stands over 1.2 Å above one and clearly further from the slab, so an upright one counts. Any other is called flat, and can be tilted, puckered or even three-dimensional. Either may be a saddle. One under which a bond of the slab has parted counts apart, as reacted. Reactions, alloying and defects weren't searched for. But for their difference, the energies are of the lower of flat and heaped, and a positive binding is a gain.", "known_errors": "This method missed our own marks against measurements. In r²SCAN+rVV10, dimers' binding on metals had a median error of 47% (0.09 eV; always guessing the measured median gives 34%), too strong in 6 of 14, with the right sign in 10 of 11 changes over 0.1 eV. Lone atoms' binding, nearly all on metals, had a median error of 26% (0.53 eV; always guessing the measured median gives 15%), too strong in 21 of 26, with the right sign in 48 of 62 changes over 0.1 eV. Whether the flat cluster of six is the lower gave the observed wetting in 50 of 59 pairs, and wrongly said 'wets' in 9 and 'does not wet' in 0, while guessing that metals alone are wetted gets 50. No nitride, silica or passivated face was among these. A search of twice the effort from another seed, on 25 random pairs of this sort, ended over 0.1 eV lower for 8 of 129 structures and as much higher for 1 (by at most 1.2 eV, or 11% of that one's binding against free atoms). It found 6 forms that the first hadn't, and missed 3. With a denser mesh (and a metal one layer thicker) or a wider sheet, the binding per atom of 12 clusters of four against free atoms moved by at most 0.09 eV (2%). Heaped less flat moved by at most 0.11 eV (10% of its mean size), but for one case whose new search missed the lowest heap, by 2.0 eV.", "doubts": ["Some of these results are doubtful; see the notes after them."], "energies_eV": {"heaped less flat, for the whole cluster (positive if flat is lower)": {"r²SCAN+rVV10": 0.59, "RPBE": 0.41, "PBEsol": 0.64}, "binding per atom, against lone adatoms": {"r²SCAN+rVV10": 0.46, "RPBE": 0.34, "PBEsol": 0.58}, "binding of the last atom, against a lone adatom": {"r²SCAN+rVV10": 0.84, "RPBE": 0.61, "PBEsol": 1.05}, "energy per atom over the bulk metal": {"r²SCAN+rVV10": 0.8, "RPBE": 0.61, "PBEsol": 0.84}, "binding per atom, against free atoms": {"r²SCAN+rVV10": 5.31, "RPBE": 4.22, "PBEsol": 5.57}, "binding against two clusters, of 3 and 2 atoms": {"r²SCAN+rVV10": 0.95, "RPBE": 0.63, "PBEsol": 1.2}}, "agreement_on_the_sign": {"heaped less flat, for the whole cluster (positive if flat is lower)": "all 3 methods agree", "binding per atom, against lone adatoms": "all 3 methods agree"}, "structures_in_r²SCAN+rVV10": {"surface_cell_ang": [[11.1, 0.0], [5.55, 9.62]], "flat": {"shape": "planar", "raised_atoms": 0, "distances_between_neighbours_ang": [2.57, 2.63, 2.63, 2.67, 2.67, 2.7, 2.7], "each_atom's_nearest_in_the_slab_ang": ["Pt 2.71, Pt 2.71, Pt 2.74", "Pt 2.61, Pt 2.66, Pt 2.69", "Pt 2.61, Pt 2.67, Pt 2.69", "Pt 2.59, Pt 2.60, Pt 2.62", "Pt 2.59, Pt 2.60, Pt 2.62"], "heights_over_the_clean_slab's_highest_atom_but_H_ang": [2.06, 2.02, 2.02, 1.97, 1.97], "largest_move_of_a_slab_atom_but_H_ang": 0.17, "bader_charge_e": -0.17, "atoms'_Hirshfeld_moments_muB": [0.1, 0.2, 0.2, 0.2, 0.2], "moment_of_the_cell_muB": 6.7, "work_function_eV": 5.31, "binding_within_the_cluster_lifted_off_and_frozen_eV": 14.02, "binding_of_that_frozen_cluster_to_the_slab_eV": 12.52, "distance_to_its_periodic_image_ang": 5.8, "atoms_from_its_middle_ang": ["Pt 0.84 0.49 0.05", "Pt -1.85 0.42 0.01", "Pt -0.56 -1.81 0.01", "Pt -0.53 2.73 -0.04", "Pt 2.10 -1.82 -0.04"], "nearest_slab_atoms_ang": ["Pt -2.06 2.13 -2.04", "Pt 0.82 -2.85 -2.04", "Pt 2.39 -0.23 -2.06", "Pt 1.00 2.18 -2.06", "Pt -3.42 -0.36 -1.92", "Pt -2.02 -2.78 -1.92", "Pt -0.50 4.58 -1.89", "Pt 3.71 -2.73 -1.89", "Pt -0.52 -0.30 -2.18"]}, "heaped": {"shape": "three-dimensional", "raised_atoms": 1, "distances_between_neighbours_ang": [2.5, 2.57, 2.58, 2.59, 2.66, 2.7, 2.77], "each_atom's_nearest_in_the_slab_ang": ["Pt 2.57, Pt 2.61, Pt 2.62", "Pt 3.66", "Pt 2.57, Pt 2.62, Pt 2.64", "Pt 2.58, Pt 2.66, Pt 2.68", "Pt 2.57, Pt 2.61, Pt 2.64"], "heights_over_the_clean_slab's_highest_atom_but_H_ang": [1.98, 3.38, 1.95, 2.01, 2.01], "largest_move_of_a_slab_atom_but_H_ang": 0.21, "bader_charge_e": -0.09, "atoms'_Hirshfeld_moments_muB": [0.0, 0.0, 0.0, 0.0, 0.0], "moment_of_the_cell_muB": 0.0, "work_function_eV": 5.36, "binding_within_the_cluster_lifted_off_and_frozen_eV": 14.0, "binding_of_that_frozen_cluster_to_the_slab_eV": 11.95, "distance_to_its_periodic_image_ang": 7.2, "atoms_from_its_middle_ang": ["Pt 1.68 1.53 -0.28", "Pt -0.05 0.39 1.11", "Pt -1.05 -1.50 -0.32", "Pt 1.60 -1.24 -0.26", "Pt -2.19 0.83 -0.26"], "nearest_slab_atoms_ang": ["Pt -2.53 -2.40 -2.21", "Pt -1.00 0.11 -2.42", "Pt 1.79 0.13 -2.44", "Pt -2.46 2.58 -2.16", "Pt 3.19 2.55 -2.14", "Pt 0.34 2.60 -2.26", "Pt 0.37 -2.49 -2.28", "Pt -3.87 0.09 -2.16", "Pt 3.18 -2.34 -2.10"]}}, "lone_adatom": {"binding_against_the_free_atom_eV": {"r²SCAN+rVV10": 4.84, "RPBE": 3.87, "PBEsol": 4.99}, "in_r²SCAN+rVV10": {"each_atom's_nearest_in_the_slab_ang": ["Pt 2.54, Pt 2.54, Pt 2.54"], "heights_over_the_clean_slab's_highest_atom_but_H_ang": [1.86], "largest_move_of_a_slab_atom_but_H_ang": 0.14, "bader_charge_e": -0.04, "atoms'_Hirshfeld_moments_muB": [0.0], "moment_of_the_cell_muB": 0.0, "work_function_eV": 5.41}}, "free_atom's_unpaired_electrons": {"r²SCAN+rVV10": 2.0, "RPBE": 2.0, "PBEsol": 2.0}, "bulk_metal_cohesive_energy_eV": {"r²SCAN+rVV10": 6.11, "RPBE": 4.83, "PBEsol": 6.41}, "clean_slab_in_r²SCAN+rVV10": {"work_function_eV": 5.83}, "other_runs": "Those of the lone adatom, the clean slab and the other references are in this pair's record of two atoms, and each smaller cluster's in its own.", "notes_on_the_results": {"doubts": ["The program questioned the state or energy of the lone adatom in r²SCAN+rVV10 (unconfirmed_nonmagnetic_state), the flat cluster of 4 in r²SCAN+rVV10 (unconfirmed_nonmagnetic_state), the heaped cluster of 4 in r²SCAN+rVV10 (unconfirmed_state), the heaped cluster in r²SCAN+rVV10 (unconfirmed_nonmagnetic_state), the clean slab in r²SCAN+rVV10 (unconfirmed_nonmagnetic_state) and the free atom in PBEsol (fractionally_occupied_shell)."]}, "run_times": ["search for a cluster's structures on the learned potential PET-MAD-S v1.6.0 (69 atoms): 209 s on 8 vCPUs (Intel Xeon).", "search for a cluster's structures on the learned potential PET-OMat-S v1.0.0 (69 atoms): 210 s on 8 vCPUs (AMD EPYC).", "r²SCAN+rVV10 points of a first look at a cluster (first steps chosen on PET-MAD-S v1.6.0, corrected to them), in the DFT code, 11 runs (69 atoms): 78 to 281 s each on 8 vCPUs (AMD EPYC, AMD EPYC 9755, Intel Xeon).", "r²SCAN+rVV10 points of a first look at a cluster (first steps chosen on PET-OMat-S v1.0.0, corrected to them), in the DFT code, 7 runs (69 atoms): 74 to 187 s each on 8 vCPUs (AMD EPYC, AMD EPYC 9755, Intel Xeon).", "r²SCAN+rVV10 points that relax a cluster, with the search for lower states (first steps chosen on PET-MAD-S v1.6.0, corrected to them), in the DFT code, 2 runs (69 atoms): 1,783 to 1,831 s each on 16 vCPUs (AMD EPYC).", "r²SCAN+rVV10 points that relax a cluster, with the search for lower states (first steps chosen on PET-OMat-S v1.0.0, corrected to them), in the DFT code (69 atoms): 1,703 s on 16 vCPUs (AMD EPYC).", "RPBE points that relax a cluster, with the search for lower states (first steps chosen on PET-MAD-S v1.6.0, corrected to them), in the DFT code, 2 runs (69 atoms): 312 to 583 s each on 16 vCPUs (AMD EPYC, Intel Xeon).", "PBEsol points that relax a cluster, with the search for lower states (first steps chosen on PET-MAD-S v1.6.0, corrected to them), in the DFT code, 2 runs (69 atoms): 281 to 417 s each on 16 vCPUs (AMD EPYC, Intel Xeon 6975P-C).", "r²SCAN+rVV10 single points of a cluster lifted off its slab, with the search for lower states, in the DFT code, 2 runs (5 atoms): 661 to 708 s each on 8 vCPUs (AMD EPYC 9755, Intel Xeon)."]}